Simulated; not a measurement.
{"material": "P3₁21 GeO₂(10-10) on R-3 CaSnO₃(0001)", "family": "junctions of semiconductors and insulators", "design": {"substrate": "CaSnO3 R-3", "film": "GeO2 P3_121", "fit": 1}, "method": "One abrupt interface between two stoichiometric slabs in vacuum, at 0 K, with the film strained to the substrate. Indices are on the axes of each space group's standard setting. Each crystal was relaxed beforehand in r²SCAN+rVV10 in VASP. The learned potential PET-MAD ranked its faces and endings, and with D3 chose the arrangement, and but for magnetic metals and some other magnets set the film's thinning and inner displacements and each slab's far face, which DFT holds as they are. r²SCAN+rVV10 in our DFT code (PAW, 480 eV, dipole correction) relaxed up to 6 Å on each side of the interface, and the same atoms of each slab alone, for up to three pairs of endings. The values are those of the pair whose joined cell has the lowest energy in that DFT, once their unlike far faces are allowed for. The joined cells have the same atoms, and what one far face costs more than another is taken from single points of the same method, on slabs as wide as one repeat of the ending, which have those far faces, as the potential relaxed them, under the same top. Band edges are those of the unstrained bulk crystals in HSE06, plus any spin–orbit shift, lined up by the atoms' potentials in each slab's middle, and followed to the interface along any field there. The spin–orbit shifts of CaSnO₃ and GeO₂ are from r²SCAN in VASP.", "check_against_measurements": {"summary": "The valence offsets were compared with published measurements on 103 pairs, whatever face was measured, and the conduction offsets on 40, many of them derived from measured gaps. They were 0.91 and 0.93 eV off (root mean square). Half of the valence offsets were within 0.38 eV, but 19 missed by over 1 eV, and the worst by 3.9 eV. Sorted afterwards, those with a face that is said to be made neutral by a partly filled plane, or with a warning of a field, did no better than predicting no change, and those with a gap of over 6 eV were about 1.2 eV off. The work and the dipole are unchecked. About a fifth of the library was added after this comparison: most of its magnets, ordered alloys and semimetals, every crystal of over 24 atoms, and those with Pr, Nd or a noble gas.", "properties": {"valence offset": {"bar": "missed, with a mean error in a change of 0.92 eV, against a bar of 0.35 and 1.76 for predicting no change", "least_change_taken_as_resolved": "0.95 eV"}, "conduction offset": {"bar": "missed, with a mean error in a change of 0.70 eV, against a bar of 0.35 and 1.42 for predicting no change", "least_change_taken_as_resolved": "0.95 eV"}}}, "known_limit": "Our DFT code often warns that a k-mesh, which is shifted off Γ, lacks the crystal's symmetry. For 107 bulk crystals with that warning, the HSE06 gaps were within 0.1 eV of VASP's. Its effect on the slabs is untested.", "warnings": ["Nothing tests how far the two crystals would react in time, or whether this interface could be grown. Other faces, endings or oxygen contents can give very different values."], "caution": "Some of these results are doubtful; see the notes after them.", "substrate": {"formula": "CaSnO3", "space_group": "R-3", "lattice_lengths_A": [5.504, 5.504, 15.254], "face": "(0001)", "cells_in_the_ending": 1, "outer_planes_before_relaxing": "Ca, O₃ at 0.9 Å, Sn at 1.9 Å, Sn at 2.3 Å", "on_the_relaxed_bare_face": "each element's outermost atom lies at a depth of 0.0 Å for Ca, 0.6 Å for O and 1.6 Å for Sn", "hse06_gap_eV": 4.8, "r2scan_rvv10_gap_without_spin_orbit_coupling_eV": 3.74, "spin_orbit_coupling_included": true, "bare_ionisation_energy_eV": 5.33, "bare_electron_affinity_eV": 0.54}, "film": {"formula": "GeO2", "space_group": "P3_121", "lattice_lengths_A": [4.927, 4.927, 5.651], "face": "(10-10)", "cells_in_the_ending": 1, "outer_planes_before_relaxing": "O, Ge at 0.4 Å, O at 0.7 Å, O at 1.7 Å", "on_the_relaxed_bare_face": "each element's outermost atom lies at a depth of 0.0 Å for O and 0.9 Å for Ge", "note": "The lattice lengths are the unstrained crystal's, and the bare levels the strained film's.", "hse06_gap_eV": 5.43, "r2scan_rvv10_gap_without_spin_orbit_coupling_eV": 4.14, "spin_orbit_coupling_included": true, "bare_ionisation_energy_eV": 9.71, "bare_electron_affinity_eV": 4.28}, "fit": "2 cells of GeO₂(10-10) on 2 of CaSnO₃(0001), with [0001] along [1-210], in 52.5 Å² and 170 atoms; the film is strained by −2.6% and −3.3% in the plane and +2.7% along its normal", "values": {"valence_offset_eV": -0.01, "conduction_offset_eV": 0.63, "work_of_separation_J_per_m2": 1.15, "shortest_distance_across_A": 1.82, "interface_dipole_eV": 4.38, "alignment": "between types I and II, as the two valence edges are nearly level"}, "standard_errors": {}, "definitions": {"valence_offset_eV": "The film's valence edge less the substrate's.", "conduction_offset_eV": "The film's conduction edge less the substrate's.", "work_of_separation_J_per_m2": "The energy to part the interface into two relaxed slabs, with the film still strained.", "shortest_distance_across_A": "The shortest distance between an atom of the substrate and one of the film.", "interface_dipole_eV": "How far joining raises the film's levels against the substrate's, from where a common vacuum level puts them."}, "search": ["the learned potential PET-MAD, with D3's dispersion, relaxed 64 placings of 2 pairs of endings, and has a work of separation of 1.11 J/m² for this one", "CaSnO₃ ends, before relaxing and in one cell of its face, in Ca, O₃ at 0.9 Å, Sn at 1.9 Å, Sn at 2.3 Å", "GeO₂ ends, before relaxing and in one cell of its face, in O, Ge at 0.4 Å, O at 0.7 Å, O at 1.7 Å", "GeO₂ is chiral, and the search may have laid it in either hand"], "other_endings": null, "bonding": "shortest distance across 1.82 Å (Ge–O, the film's atom first); contacts within 1.17 times their covalent radii and 0.7 Å of both atoms' shortest: Ge–O 5.7 per nm² at 1.82–2.05 Å, O–Ca 15.2 per nm² at 2.28–2.72 Å, Ge–Ca 1.9 per nm² at 3.07 Å", "structure": {"cell_A": [[5.504, 0.0, 0.0], [0.0, 9.532, 0.0], [0.0, 0.0, 53.76]], "symbols": "Ca O O O Sn Sn O O O Ca Ca O O O Sn Sn O O O Ca Ca O O O Sn Sn O O O Ca Ca O O O Sn Sn O O O Ca Ca O O O Sn Sn O O O Ca Ca O O O Sn Sn O O O Ca Ca O O O Sn Sn O O O Ca Ca O O O Sn Sn O O O Ca O O Ge Ge O O O Ge O O O Ge Ge O O O Ge O O O Ge Ge O O O Ge O O O Ge Ge O O O Ge O O O Ge Ge O O O Ge O O O Ge Ge O O O Ge O O O Ge Ge O O O Ge O O O Ge Ge O O O Ge O O O Ge Ge O O O Ge O O O Ge Ge O O O Ge O", "substrate_atoms": 80, "positions_from_the_learned_potential_A": [[0.0, 9.53, 6.65], [1.07, 1.77, 7.32], [3.43, 0.04, 7.32], [3.75, 2.96, 7.32], [0.0, 3.18, 8.34], [2.75, 1.59, 8.56], [1.66, 3.0, 9.63], [4.83, 4.7, 9.63], [4.53, 1.83, 9.63], [0.0, 9.53, 10.58], [5.5, 3.18, 11.45], [3.88, 0.17, 12.39], [3.42, 3.27, 12.39], [0.96, 1.32, 12.39], [2.75, 1.59, 13.36], [0.0, 0.0, 13.75], [4.38, 1.42, 14.72], [2.09, 3.08, 14.72], [1.79, 0.26, 14.72], [5.5, 3.18, 15.66], [2.75, 1.59, 16.54], [3.88, 3.35, 17.48], [0.67, 1.68, 17.48], [0.96, 4.5, 17.48], [2.75, 4.77, 18.45], [0.0, 3.18, 18.83], [4.38, 4.6, 19.8], [4.84, 1.5, 19.8], [1.79, 3.44, 19.8], [2.76, 1.58, 20.7], [5.5, 0.01, 21.6], [1.19, 1.7, 22.47], [3.49, 0.06, 22.6], [3.86, 2.84, 22.46], [0.1, 3.14, 23.45], [2.84, 1.62, 23.84], [1.86, 3.27, 24.43], [4.97, 4.54, 25.08], [4.61, 1.95, 24.95], [1.77, 4.79, 26.13], [2.75, 4.77, 6.65], [3.82, 6.53, 7.32], [0.68, 4.81, 7.32], [1.0, 7.72, 7.32], [2.75, 7.94, 8.34], [0.0, 6.35, 8.56], [4.41, 7.77, 9.63], [2.08, 9.46, 9.63], [1.77, 6.6, 9.63], [2.75, 4.76, 10.58], [2.75, 7.94, 11.45], [1.12, 4.94, 12.39], [0.67, 8.04, 12.39], [3.71, 6.09, 12.39], [5.5, 6.36, 13.36], [2.75, 4.77, 13.75], [1.63, 6.18, 14.72], [4.84, 7.85, 14.72], [4.54, 5.03, 14.72], [2.75, 7.94, 15.66], [5.5, 6.36, 16.54], [1.12, 8.11, 17.48], [3.42, 6.45, 17.48], [3.71, 9.27, 17.48], [5.5, 9.53, 18.45], [2.75, 7.94, 18.83], [1.63, 9.36, 19.8], [2.09, 6.26, 19.8], [4.54, 8.21, 19.8], [5.5, 6.36, 20.67], [2.75, 4.75, 21.75], [3.87, 6.6, 22.62], [0.49, 4.88, 22.45], [0.95, 7.73, 22.51], [2.69, 7.98, 23.61], [0.01, 6.38, 23.79], [4.48, 7.77, 25.02], [2.12, 9.53, 24.84], [1.82, 6.41, 24.59], [0.49, 0.37, 26.22], [5.05, 2.67, 46.87], [2.56, 3.23, 47.11], [3.11, 4.55, 46.18], [1.11, 2.47, 46.35], [1.77, 5.61, 46.16], [4.41, 4.98, 45.17], [1.28, 3.2, 44.69], [5.28, 3.88, 44.09], [4.05, 2.72, 43.69], [0.26, 4.85, 42.73], [3.04, 5.27, 42.34], [3.51, 2.17, 42.13], [1.61, 4.56, 41.65], [2.07, 2.9, 41.43], [4.83, 2.42, 41.03], [1.17, 5.15, 40.07], [5.31, 1.41, 39.69], [3.95, 5.16, 39.31], [0.27, 2.43, 38.35], [3.05, 2.89, 37.96], [3.5, 4.55, 37.75], [1.61, 2.18, 37.26], [2.07, 5.28, 37.05], [4.83, 4.8, 36.65], [1.17, 2.77, 35.69], [5.31, 3.8, 35.31], [3.95, 2.77, 34.93], [0.27, 4.81, 33.97], [3.05, 5.27, 33.57], [3.5, 2.17, 33.36], [1.61, 4.56, 32.88], [2.07, 2.9, 32.67], [4.83, 2.42, 32.26], [1.17, 5.18, 31.33], [5.32, 1.46, 30.89], [3.93, 5.1, 30.63], [0.27, 2.5, 29.58], [2.97, 2.79, 29.5], [3.5, 4.4, 29.12], [1.63, 2.36, 28.42], [1.87, 4.99, 28.59], [4.64, 4.61, 27.79], [0.54, 2.53, 26.97], [4.53, 3.33, 26.46], [2.91, 2.83, 26.87], [5.05, 7.43, 46.87], [2.56, 8.0, 47.11], [3.11, 9.31, 46.18], [1.11, 7.23, 46.35], [1.77, 0.84, 46.16], [4.41, 0.22, 45.17], [1.28, 7.97, 44.69], [5.28, 8.64, 44.09], [4.05, 7.48, 43.69], [0.26, 0.09, 42.73], [3.04, 0.51, 42.34], [3.51, 6.93, 42.13], [1.61, 9.32, 41.65], [2.07, 7.66, 41.43], [4.83, 7.18, 41.03], [1.17, 0.39, 40.07], [5.31, 6.18, 39.69], [3.95, 0.39, 39.31], [0.27, 7.19, 38.35], [3.05, 7.65, 37.96], [3.5, 9.32, 37.75], [1.61, 6.94, 37.26], [2.07, 0.51, 37.05], [4.83, 0.03, 36.65], [1.17, 7.54, 35.69], [5.31, 8.56, 35.31], [3.95, 7.54, 34.93], [0.27, 0.04, 33.97], [3.05, 0.51, 33.57], [3.5, 6.94, 33.36], [1.61, 9.32, 32.88], [2.07, 7.66, 32.67], [4.83, 7.18, 32.26], [1.16, 0.41, 31.31], [5.28, 6.15, 30.95], [4.04, 0.35, 30.39], [0.09, 7.03, 29.48], [2.65, 7.74, 29.46], [3.24, 9.29, 29.0], [1.55, 6.76, 28.48], [1.85, 0.58, 28.25], [4.3, 9.08, 27.56], [0.57, 7.09, 26.98], [4.37, 7.46, 26.8], [2.94, 6.62, 27.09]], "relaxed_positions_A": [[0.0, 9.53, 6.65], [1.07, 1.77, 7.32], [3.43, 0.04, 7.32], [3.75, 2.96, 7.32], [0.0, 3.18, 8.34], [2.75, 1.59, 8.56], [1.66, 3.0, 9.63], [4.83, 4.7, 9.63], [4.53, 1.83, 9.63], [0.0, 9.53, 10.58], [5.5, 3.18, 11.45], [3.88, 0.17, 12.39], [3.42, 3.27, 12.39], [0.96, 1.32, 12.39], [2.75, 1.59, 13.36], [0.0, 0.0, 13.75], [4.38, 1.42, 14.72], [2.09, 3.08, 14.72], [1.79, 0.26, 14.72], [5.5, 3.18, 15.66], [2.75, 1.59, 16.54], [3.88, 3.35, 17.48], [0.67, 1.68, 17.48], [0.96, 4.5, 17.48], [2.75, 4.77, 18.45], [0.0, 3.18, 18.83], [4.38, 4.6, 19.8], [4.84, 1.5, 19.8], [1.79, 3.44, 19.8], [2.76, 1.58, 20.69], [5.5, 0.01, 21.6], [1.19, 1.71, 22.47], [3.49, 0.06, 22.61], [3.85, 2.83, 22.47], [0.1, 3.14, 23.45], [2.84, 1.62, 23.84], [1.85, 3.26, 24.44], [4.96, 4.54, 25.09], [4.61, 1.96, 24.94], [1.77, 4.79, 26.13], [2.75, 4.77, 6.65], [3.82, 6.53, 7.32], [0.68, 4.81, 7.32], [1.0, 7.72, 7.32], [2.75, 7.94, 8.34], [0.0, 6.35, 8.56], [4.41, 7.77, 9.63], [2.08, 9.46, 9.63], [1.77, 6.6, 9.63], [2.75, 4.76, 10.58], [2.75, 7.94, 11.45], [1.12, 4.94, 12.39], [0.67, 8.04, 12.39], [3.71, 6.09, 12.39], [5.5, 6.36, 13.36], [2.75, 4.77, 13.75], [1.63, 6.18, 14.72], [4.84, 7.85, 14.72], [4.54, 5.03, 14.72], [2.75, 7.94, 15.66], [5.5, 6.36, 16.54], [1.12, 8.11, 17.48], [3.42, 6.45, 17.48], [3.71, 9.27, 17.48], [5.5, 9.53, 18.45], [2.75, 7.94, 18.83], [1.63, 9.36, 19.8], [2.09, 6.26, 19.8], [4.54, 8.21, 19.8], [5.5, 6.36, 20.67], [2.75, 4.75, 21.75], [3.87, 6.6, 22.62], [0.49, 4.87, 22.46], [0.95, 7.73, 22.52], [2.69, 7.98, 23.61], [0.01, 6.38, 23.8], [4.48, 7.77, 25.02], [2.11, 9.53, 24.83], [1.82, 6.41, 24.58], [0.49, 0.37, 26.22], [5.06, 2.68, 46.86], [2.57, 3.24, 47.09], [3.12, 4.56, 46.16], [1.12, 2.48, 46.34], [1.78, 5.62, 46.15], [4.42, 5.0, 45.16], [1.29, 3.21, 44.68], [5.29, 3.89, 44.07], [4.06, 2.73, 43.67], [0.27, 4.87, 42.71], [3.05, 5.28, 42.33], [3.52, 2.18, 42.12], [1.62, 4.57, 41.63], [2.08, 2.91, 41.42], [4.84, 2.43, 41.02], [1.18, 5.16, 40.06], [5.32, 1.43, 39.68], [3.96, 5.17, 39.3], [0.28, 2.44, 38.34], [3.06, 2.9, 37.94], [3.51, 4.57, 37.73], [1.62, 2.19, 37.25], [2.08, 5.29, 37.04], [4.84, 4.81, 36.63], [1.18, 2.78, 35.67], [5.32, 3.81, 35.29], [3.96, 2.79, 34.91], [0.28, 4.82, 33.95], [3.06, 5.28, 33.56], [3.51, 2.18, 33.35], [1.62, 4.57, 32.86], [2.08, 2.91, 32.65], [4.84, 2.43, 32.25], [1.18, 5.19, 31.31], [5.33, 1.46, 30.87], [3.94, 5.1, 30.64], [0.27, 2.51, 29.57], [2.97, 2.78, 29.5], [3.51, 4.4, 29.12], [1.64, 2.36, 28.41], [1.88, 4.99, 28.59], [4.64, 4.61, 27.79], [0.53, 2.52, 26.98], [4.53, 3.33, 26.46], [2.91, 2.83, 26.87], [5.06, 7.45, 46.86], [2.57, 8.01, 47.09], [3.12, 9.33, 46.16], [1.12, 7.25, 46.34], [1.78, 0.85, 46.15], [4.42, 0.23, 45.16], [1.29, 7.98, 44.68], [5.29, 8.65, 44.07], [4.06, 7.49, 43.67], [0.27, 0.1, 42.71], [3.05, 0.52, 42.33], [3.52, 6.95, 42.12], [1.62, 9.34, 41.63], [2.08, 7.67, 41.42], [4.84, 7.2, 41.02], [1.18, 0.4, 40.06], [5.32, 6.19, 39.68], [3.96, 0.4, 39.3], [0.28, 7.21, 38.34], [3.06, 7.67, 37.94], [3.51, 9.33, 37.73], [1.62, 6.95, 37.25], [2.08, 0.53, 37.04], [4.84, 0.05, 36.63], [1.18, 7.55, 35.67], [5.32, 8.58, 35.29], [3.96, 7.55, 34.91], [0.28, 0.06, 33.95], [3.06, 0.52, 33.56], [3.51, 6.95, 33.35], [1.62, 9.34, 32.86], [2.08, 7.67, 32.65], [4.84, 7.2, 32.25], [1.18, 0.42, 31.29], [5.29, 6.16, 30.94], [4.05, 0.35, 30.4], [0.09, 7.03, 29.47], [2.64, 7.73, 29.47], [3.24, 9.29, 29.01], [1.56, 6.76, 28.47], [1.86, 0.58, 28.25], [4.3, 9.08, 27.57], [0.57, 7.08, 26.97], [4.38, 7.46, 26.81], [2.94, 6.63, 27.09]], "largest_force_eV_per_A": 0.023}, "notes_on_the_results": {"warnings": ["The joined cell has rearranged, moving an atom of O in GeO₂ by 1.7 Å, and another search could end elsewhere.", "Alone, the slab of GeO₂ has rearranged, moving an atom of Ge by 1.7 Å. Its bare levels are that slab's, and the work is measured against it.", "The comparison with measurements ranked the pairs of endings by their works of separation less the learned potential's costs of cutting their faces, and wasn't repeated with this ranking."], "why_null": "Values of other_endings that aren't known to be sound are left out."}, "run_times": ["structure search with the learned potential PET-MAD and D3 (170 atoms): 590 s on 16 vCPUs (AMD EPYC).", "r²SCAN+rVV10 potentials and edges of a bulk crystal in our DFT code, 2 runs (9 to 10 atoms): 4 to 6 s each on 16 vCPUs (AMD EPYC).", "HSE06 band edges of a bulk crystal in our DFT code, 2 runs (9 to 10 atoms): 9 to 25 s each on 16 vCPUs (AMD EPYC, Intel Xeon).", "r²SCAN+rVV10 relaxation of a slab in our DFT code, 5 runs (80 to 170 atoms): 86 to 1,094 s each on 16 vCPUs (Intel Xeon).", "r²SCAN+rVV10 single point of a slab in our DFT code, 5 runs (80 to 170 atoms): 22 to 240 s each on 16 vCPUs (AMD EPYC, Intel Xeon).", "r²SCAN+rVV10 single points of two or three slabs that differ in their far faces, for the ranking, in our DFT code (45 to 54 atoms): 277 s on 16 vCPUs (Intel Xeon).", "HSE06 band edges of CaSnO₃, at listed points and over the zone, in our DFT code (10 atoms): 15 s on 16 vCPUs (AMD EPYC).", "HSE06 band edges of GeO₂, at listed points and over the zone, in our DFT code (9 atoms): 12 s on 16 vCPUs (Intel Xeon)."]}